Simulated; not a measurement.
{"material": "P6₃/mmc Cr₂AlC(10-10) on Fm-3m NaBr(100)", "family": "metals on semiconductors and insulators", "design": {"substrate": "NaBr", "film": "Cr2AlC", "fit": 1}, "method": "One abrupt interface between two stoichiometric slabs in vacuum, at 0 K, with the film strained to the substrate. Indices are on the axes of each space group's standard setting. Each crystal was relaxed beforehand in r²SCAN+rVV10 in VASP. The learned potential PET-MAD ranked its faces and endings, and with D3 chose the arrangement, and but for magnetic metals and some other magnets set the film's thinning and inner displacements and each slab's far face, which DFT holds as they are. r²SCAN+rVV10 in our DFT code (PAW, 480 eV, dipole correction) relaxed up to 6 Å on each side of the interface, and the same atoms of each slab alone, for up to three pairs of endings. The values are those of the pair with the highest work of separation less the cost of its two cuts, which is the potential's less what the bare slabs gain in DFT. Band edges are those of the unstrained bulk crystals in HSE06, plus any spin–orbit shift from r²SCAN in VASP, lined up by the atoms' potentials in each slab's middle, and followed to the interface along any field there.", "check_against_measurements": {"summary": "The barriers were compared with published measurements on 249 pairs, whatever face was measured and with a pair's two barriers related by its measured gap, and were 0.45 eV off for electrons and 0.53 for holes (root mean square), with the largest misses on wide gaps. Their differences between two substrates under one metal beat predicting none, though for electrons only narrowly without the gaps of over 5 eV, but those between two metals on one substrate didn't: they were 0.44 eV off against 0.38, though 70% of those measured at 0.2 eV or more had the right sign. The works were compared with those of 62 pairs, mostly from liquid drops on ceramics or glass and then raised by 28% (the median by which the solid metals' calculated surface energies exceed their liquids' measured surface tensions), and were 0.76 J/m² too high on average, most of all on nitrides, SiC and diamond, and their differences were worse than predicting none (1.04 against 0.54 J/m²). The dipole is unchecked. Where two metals' barriers were calculated to differ by 0.65 eV or more, the measured difference was typically a third of that, so a ranking of metals is the calculation's, and may not hold in real contacts. The 25 electron barriers that were calculated at 0.6 eV or less, with 1.5 eV or more for holes, were 0.5 eV too low on average. About a fifth of the library was added after this comparison: most of its magnets, ordered alloys and semimetals, every crystal of over 24 atoms, and those with Pr, Nd or a noble gas. Eleven electron barriers with those metals, seven of them Cr's, were then 0.77 eV off, or 0.43 without Cr on BN, which was 2.2 eV too low. Three more were stopped unfinished.", "properties": {"electron barrier": {"bar": "missed, with an error in a change of substrate of 0.63 eV, against a bar of 0.40 and 1.31 for predicting no change", "least_change_taken_as_resolved": "0.65 eV"}, "hole barrier": {"bar": "missed, with an error in a change of substrate of 0.80 eV, against a bar of 0.40 and 1.71 for predicting no change", "least_change_taken_as_resolved": "0.8 eV"}}, "failed": {"a barrier's change between two metals on one substrate": "an error of 0.44 eV, against a bar of 0.40 and 0.38 for predicting no change", "work of separation": "an error in a change of 1.04 J/m², against a bar of 0.45 and 0.54 for predicting no change"}}, "known_limit": "Against measurements of liquid metals on crystals with a gap, this method's works of separation did worse than predicting no change. They are those of ideal, clean faces, and can be many times the measured ones, above all on diamond, SiC and nitrides. Our DFT code often warns that a k-mesh, which is shifted off Γ, lacks the crystal's symmetry. For 107 bulk crystals with that warning, the HSE06 gaps were within 0.1 eV of VASP's. Its effect on the slabs is untested.", "warnings": ["Nothing tests whether the two crystals would react, or whether this interface could be grown. Other faces, endings or oxygen contents can give very different values."], "substrate": {"formula": "NaBr", "space_group": "Fm-3m", "lattice_lengths_A": [5.89, 5.89, 5.89], "face": "(100)", "cells_in_the_ending": 1, "outer_planes_before_relaxing": "NaBr, NaBr at 2.9 Å", "hse06_gap_eV": 5.34, "r2scan_rvv10_gap_without_spin_orbit_coupling_eV": 5.01, "spin_orbit_coupling_included": true, "bare_ionisation_energy_eV": 6.88, "bare_electron_affinity_eV": 1.54}, "film": {"formula": "Cr2AlC", "space_group": "P6_3/mmc", "lattice_lengths_A": [2.824, 2.824, 12.603], "face": "(10-10)", "cells_in_the_ending": 1, "outer_planes_before_relaxing": "Al, Cr₂ at 0.8 Å, C₂ at 1.6 Å, Cr₂Al at 2.4 Å", "note": "The lattice lengths are the unstrained crystal's, and the bare levels the strained film's.", "bare_work_function_eV": 4.44}, "fit": "3 cells of Cr₂AlC(10-10) on 6 of NaBr(100), with [1-210] along [011], in 104.1 Å² and 204 atoms; the film is strained by −0.9% and −1.7% in the plane and +1.4% along its normal", "values": {"electron_barrier_eV": 2.2, "hole_barrier_eV": 3.14, "work_of_separation_J_per_m2": 0.29, "shortest_distance_across_A": 2.61, "interface_dipole_eV": 0.7}, "standard_errors": {}, "definitions": {"electron_barrier_eV": "The substrate's conduction edge less the Fermi level.", "hole_barrier_eV": "The Fermi level less the substrate's valence edge.", "work_of_separation_J_per_m2": "The energy to part the interface into two relaxed slabs, with the film still strained.", "shortest_distance_across_A": "The shortest distance between an atom of the substrate and one of the film.", "interface_dipole_eV": "How far joining raises the film's levels against the substrate's, from where a common vacuum level puts them."}, "search": ["the learned potential PET-MAD, with D3's dispersion, relaxed 32 placings, and has a work of separation of 0.30 J/m² for this one", "NaBr ends, before relaxing and in one cell of its face, in NaBr, NaBr at 2.9 Å", "Cr₂AlC ends, before relaxing and in one cell of its face, in Al, Cr₂ at 0.8 Å, C₂ at 1.6 Å, Cr₂Al at 2.4 Å"], "other_endings": [], "bonding": "shortest distance across 2.61 Å (Al–Br, the film's atom first); contacts within 1.17 times their covalent radii and 0.7 Å of both atoms' shortest: Al–Br 1.0 per nm² at 2.61 Å", "structure": {"cell_A": [[8.33, 0.0, 0.0], [0.0, 12.495, 0.0], [0.0, 0.0, 48.0]], "symbols": "Na Br Na Br Na Br Na Br Na Br Na Br Na Br Na Br Na Br Na Br Na Br Na Br Na Br Na Br Na Br Na Br Na Br Na Br Na Br Na Br Na Br Na Br Na Br Na Br Na Br Na Br Na Br Na Br Na Br Na Br Na Br Na Br Na Br Na Br Na Br Na Br Na Br Na Br Na Br Na Br Na Br Na Br Al Cr Cr C C Cr Cr Al Cr Cr Al C C Cr Cr Al Cr Cr Al C C Cr Cr Al Cr Cr Al C C Cr Cr Al Cr Cr Al C C Cr Cr Al Al Cr Cr C C Cr Cr Al Cr Cr Al C C Cr Cr Al Cr Cr Al C C Cr Cr Al Cr Cr Al C C Cr Cr Al Cr Cr Al C C Cr Cr Al Al Cr Cr C C Cr Cr Al Cr Cr Al C C Cr Cr Al Cr Cr Al C C Cr Cr Al Cr Cr Al C C Cr Cr Al Cr Cr Al C C Cr Cr Al", "substrate_atoms": 84, "positions_from_the_learned_potential_A": [[0.0, 12.49, 7.56], [2.08, 2.08, 7.43], [2.09, 2.08, 10.43], [8.33, 12.49, 10.46], [0.0, 0.0, 13.4], [2.08, 2.08, 13.4], [2.08, 2.08, 16.34], [0.0, 0.0, 16.34], [0.0, 0.0, 19.29], [2.08, 2.08, 19.29], [2.09, 2.08, 22.25], [0.01, 0.01, 22.3], [0.0, 0.01, 25.21], [2.09, 2.07, 25.36], [0.0, 4.16, 7.56], [2.08, 6.24, 7.43], [2.09, 6.25, 10.43], [8.33, 4.16, 10.46], [0.0, 4.16, 13.4], [2.08, 6.25, 13.4], [2.08, 6.25, 16.34], [0.0, 4.16, 16.34], [0.0, 4.16, 19.29], [2.08, 6.25, 19.29], [2.09, 6.25, 22.12], [0.0, 4.16, 22.25], [0.01, 4.04, 25.15], [2.09, 6.26, 25.01], [0.0, 8.33, 7.56], [2.08, 10.41, 7.43], [2.09, 10.41, 10.43], [8.33, 8.33, 10.46], [0.0, 8.33, 13.4], [2.08, 10.41, 13.4], [2.08, 10.41, 16.34], [0.0, 8.33, 16.34], [0.0, 8.33, 19.29], [2.08, 10.41, 19.29], [2.09, 10.43, 22.25], [0.0, 8.34, 22.25], [0.01, 8.47, 25.14], [2.09, 10.44, 25.35], [4.17, 12.49, 7.56], [6.25, 2.08, 7.43], [6.26, 2.08, 10.43], [4.16, 12.49, 10.46], [4.16, 0.0, 13.4], [6.25, 2.08, 13.4], [6.25, 2.08, 16.34], [4.16, 0.0, 16.34], [4.16, 0.0, 19.29], [6.25, 2.08, 19.29], [6.25, 2.07, 22.25], [4.17, 0.0, 22.3], [4.18, 0.01, 25.22], [6.26, 2.07, 25.32], [4.17, 4.16, 7.56], [6.25, 6.24, 7.43], [6.26, 6.25, 10.43], [4.16, 4.16, 10.46], [4.16, 4.16, 13.4], [6.25, 6.25, 13.4], [6.25, 6.25, 16.34], [4.16, 4.16, 16.34], [4.16, 4.16, 19.29], [6.25, 6.25, 19.29], [6.25, 6.25, 22.09], [4.17, 4.16, 22.25], [4.17, 4.04, 25.14], [6.26, 6.26, 24.98], [4.17, 8.33, 7.56], [6.25, 10.41, 7.43], [6.26, 10.41, 10.43], [4.16, 8.33, 10.46], [4.16, 8.33, 13.4], [6.25, 10.41, 13.4], [6.25, 10.41, 16.34], [4.16, 8.33, 16.34], [4.16, 8.33, 19.29], [6.25, 10.41, 19.29], [6.25, 10.43, 22.26], [4.17, 8.34, 22.25], [4.16, 8.47, 25.14], [6.25, 10.44, 25.31], [0.7, 0.01, 40.57], [2.09, 2.03, 39.65], [2.09, 10.48, 39.65], [0.7, 9.28, 39.2], [0.7, 3.24, 39.19], [2.09, 4.17, 38.23], [2.09, 8.35, 38.23], [2.09, 0.01, 38.19], [0.7, 2.11, 37.45], [0.7, 10.41, 37.45], [0.7, 6.26, 37.53], [2.09, 9.34, 36.62], [2.09, 3.18, 36.62], [3.48, 4.24, 35.79], [3.48, 8.29, 35.79], [3.47, 0.01, 35.81], [2.09, 2.07, 35.0], [2.09, 10.45, 35.0], [2.09, 6.26, 34.98], [0.7, 9.38, 34.19], [0.7, 3.14, 34.19], [2.09, 4.2, 33.36], [2.09, 8.33, 33.36], [2.09, 0.01, 33.37], [0.7, 2.04, 32.58], [0.7, 10.49, 32.58], [0.7, 6.26, 32.57], [2.09, 9.43, 31.74], [2.09, 3.09, 31.74], [3.47, 4.16, 30.91], [3.48, 8.36, 30.92], [3.48, 0.01, 30.81], [2.09, 2.11, 30.13], [2.09, 10.41, 30.13], [2.09, 6.26, 30.2], [0.69, 9.47, 29.17], [0.69, 3.04, 29.17], [2.09, 4.24, 28.7], [2.09, 8.28, 28.7], [0.71, 6.26, 27.77], [3.48, 0.01, 40.57], [4.86, 2.03, 39.65], [4.86, 10.48, 39.65], [3.48, 9.28, 39.2], [3.47, 3.24, 39.19], [4.86, 4.17, 38.23], [4.86, 8.35, 38.23], [4.86, 0.01, 38.19], [3.48, 2.11, 37.45], [3.48, 10.41, 37.45], [3.47, 6.26, 37.53], [4.86, 9.34, 36.62], [4.86, 3.18, 36.62], [6.25, 4.24, 35.79], [6.25, 8.29, 35.79], [6.25, 0.01, 35.81], [4.87, 2.07, 35.0], [4.86, 10.45, 35.0], [4.86, 6.26, 34.98], [3.47, 9.38, 34.19], [3.48, 3.14, 34.19], [4.86, 4.2, 33.36], [4.86, 8.33, 33.36], [4.86, 0.01, 33.37], [3.48, 2.04, 32.58], [3.48, 10.49, 32.58], [3.47, 6.26, 32.57], [4.86, 9.43, 31.74], [4.86, 3.09, 31.74], [6.25, 4.17, 30.93], [6.25, 8.35, 30.93], [6.25, 0.01, 30.8], [4.87, 2.12, 30.13], [4.87, 10.4, 30.12], [4.88, 6.26, 30.22], [3.48, 9.47, 29.17], [3.49, 3.05, 29.17], [4.86, 4.29, 28.71], [4.86, 8.23, 28.72], [3.46, 6.26, 27.76], [6.25, 0.01, 40.57], [7.64, 2.03, 39.65], [7.64, 10.48, 39.65], [6.25, 9.28, 39.2], [6.25, 3.24, 39.19], [7.64, 4.17, 38.23], [7.64, 8.35, 38.23], [7.64, 0.01, 38.19], [6.25, 2.11, 37.45], [6.25, 10.41, 37.45], [6.25, 6.26, 37.53], [7.64, 9.34, 36.62], [7.64, 3.18, 36.62], [0.7, 4.24, 35.79], [0.7, 8.29, 35.79], [0.7, 0.01, 35.81], [7.64, 2.07, 35.0], [7.64, 10.45, 35.0], [7.64, 6.26, 34.98], [6.25, 9.38, 34.19], [6.25, 3.14, 34.19], [7.64, 4.2, 33.36], [7.64, 8.33, 33.36], [7.64, 0.01, 33.37], [6.25, 2.04, 32.58], [6.25, 10.49, 32.58], [6.25, 6.26, 32.58], [7.64, 9.43, 31.74], [7.64, 3.09, 31.74], [0.7, 4.16, 30.91], [0.7, 8.36, 30.91], [0.69, 0.01, 30.81], [7.64, 2.12, 30.13], [7.64, 10.4, 30.13], [7.62, 6.26, 30.22], [6.25, 9.44, 29.18], [6.25, 3.08, 29.18], [7.65, 4.28, 28.71], [7.64, 8.23, 28.71], [6.25, 6.26, 27.6]], "relaxed_positions_A": [[0.0, 12.49, 7.56], [2.08, 2.08, 7.43], [2.09, 2.08, 10.43], [8.33, 12.49, 10.46], [0.0, 0.0, 13.4], [2.08, 2.08, 13.4], [2.08, 2.08, 16.34], [0.0, 0.0, 16.34], [0.0, 0.0, 19.29], [2.08, 2.08, 19.29], [2.09, 2.07, 22.3], [0.01, 0.0, 22.28], [0.0, 0.0, 25.29], [2.09, 2.07, 25.32], [0.0, 4.16, 7.56], [2.08, 6.24, 7.43], [2.09, 6.25, 10.43], [8.33, 4.16, 10.46], [0.0, 4.16, 13.4], [2.08, 6.25, 13.4], [2.08, 6.25, 16.34], [0.0, 4.16, 16.34], [0.0, 4.16, 19.29], [2.08, 6.25, 19.29], [2.09, 6.25, 22.13], [0.0, 4.16, 22.24], [0.02, 4.05, 25.19], [2.09, 6.25, 24.98], [0.0, 8.33, 7.56], [2.08, 10.41, 7.43], [2.09, 10.41, 10.43], [8.33, 8.33, 10.46], [0.0, 8.33, 13.4], [2.08, 10.41, 13.4], [2.08, 10.41, 16.34], [0.0, 8.33, 16.34], [0.0, 8.33, 19.29], [2.08, 10.41, 19.29], [2.09, 10.43, 22.3], [0.0, 8.34, 22.24], [0.02, 8.46, 25.19], [2.09, 10.44, 25.32], [4.17, 12.49, 7.56], [6.25, 2.08, 7.43], [6.26, 2.08, 10.43], [4.16, 12.49, 10.46], [4.16, 0.0, 13.4], [6.25, 2.08, 13.4], [6.25, 2.08, 16.34], [4.16, 0.0, 16.34], [4.16, 0.0, 19.29], [6.25, 2.08, 19.29], [6.25, 2.07, 22.3], [4.17, 0.0, 22.28], [4.18, 0.0, 25.29], [6.25, 2.07, 25.29], [4.17, 4.16, 7.56], [6.25, 6.24, 7.43], [6.26, 6.25, 10.43], [4.16, 4.16, 10.46], [4.16, 4.16, 13.4], [6.25, 6.25, 13.4], [6.25, 6.25, 16.34], [4.16, 4.16, 16.34], [4.16, 4.16, 19.29], [6.25, 6.25, 19.29], [6.25, 6.25, 22.1], [4.17, 4.16, 22.24], [4.16, 4.05, 25.19], [6.25, 6.25, 24.95], [4.17, 8.33, 7.56], [6.25, 10.41, 7.43], [6.26, 10.41, 10.43], [4.16, 8.33, 10.46], [4.16, 8.33, 13.4], [6.25, 10.41, 13.4], [6.25, 10.41, 16.34], [4.16, 8.33, 16.34], [4.16, 8.33, 19.29], [6.25, 10.41, 19.29], [6.25, 10.43, 22.3], [4.17, 8.35, 22.24], [4.16, 8.46, 25.19], [6.25, 10.43, 25.29], [0.7, 0.01, 40.59], [2.09, 2.03, 39.67], [2.09, 10.48, 39.68], [0.7, 9.28, 39.22], [0.7, 3.24, 39.22], [2.09, 4.17, 38.25], [2.09, 8.35, 38.25], [2.09, 0.01, 38.21], [0.7, 2.11, 37.48], [0.7, 10.41, 37.48], [0.7, 6.26, 37.55], [2.09, 9.34, 36.65], [2.09, 3.18, 36.65], [3.48, 4.24, 35.81], [3.48, 8.28, 35.81], [3.48, 0.01, 35.83], [2.09, 2.07, 35.03], [2.09, 10.45, 35.02], [2.09, 6.26, 35.0], [0.7, 9.38, 34.21], [0.7, 3.14, 34.21], [2.09, 4.19, 33.38], [2.09, 8.33, 33.38], [2.09, 0.01, 33.37], [0.7, 2.04, 32.59], [0.7, 10.47, 32.59], [0.7, 6.26, 32.57], [2.09, 9.43, 31.75], [2.09, 3.09, 31.75], [3.48, 4.18, 30.95], [3.48, 8.34, 30.95], [3.48, 0.01, 30.78], [2.09, 2.13, 30.12], [2.09, 10.39, 30.12], [2.09, 6.26, 30.18], [0.69, 9.46, 29.15], [0.69, 3.06, 29.15], [2.09, 4.24, 28.69], [2.09, 8.28, 28.69], [0.7, 6.26, 27.73], [3.48, 0.01, 40.59], [4.86, 2.03, 39.67], [4.86, 10.48, 39.68], [3.48, 9.28, 39.22], [3.47, 3.24, 39.22], [4.86, 4.17, 38.25], [4.87, 8.35, 38.25], [4.87, 0.01, 38.21], [3.48, 2.11, 37.48], [3.48, 10.41, 37.48], [3.48, 6.26, 37.55], [4.86, 9.34, 36.65], [4.87, 3.18, 36.65], [6.25, 4.24, 35.81], [6.25, 8.28, 35.81], [6.25, 0.01, 35.83], [4.87, 2.07, 35.03], [4.86, 10.45, 35.02], [4.86, 6.26, 35.0], [3.47, 9.38, 34.21], [3.48, 3.14, 34.21], [4.86, 4.19, 33.38], [4.86, 8.33, 33.38], [4.86, 0.01, 33.37], [3.48, 2.04, 32.59], [3.48, 10.47, 32.59], [3.48, 6.26, 32.57], [4.86, 9.43, 31.75], [4.86, 3.09, 31.75], [6.25, 4.18, 30.96], [6.25, 8.33, 30.96], [6.25, 0.01, 30.78], [4.87, 2.13, 30.12], [4.86, 10.39, 30.12], [4.88, 6.26, 30.19], [3.48, 9.46, 29.15], [3.48, 3.06, 29.15], [4.87, 4.27, 28.7], [4.87, 8.24, 28.7], [3.47, 6.26, 27.73], [6.25, 0.01, 40.59], [7.64, 2.03, 39.67], [7.64, 10.48, 39.68], [6.25, 9.28, 39.22], [6.25, 3.24, 39.22], [7.64, 4.17, 38.25], [7.64, 8.35, 38.25], [7.64, 0.01, 38.21], [6.26, 2.11, 37.48], [6.25, 10.41, 37.48], [6.25, 6.26, 37.55], [7.64, 9.34, 36.65], [7.64, 3.18, 36.65], [0.7, 4.24, 35.81], [0.7, 8.28, 35.81], [0.7, 0.01, 35.83], [7.64, 2.07, 35.03], [7.64, 10.45, 35.02], [7.64, 6.26, 35.0], [6.25, 9.38, 34.21], [6.25, 3.14, 34.21], [7.64, 4.19, 33.38], [7.64, 8.33, 33.38], [7.64, 0.01, 33.37], [6.25, 2.05, 32.6], [6.25, 10.47, 32.6], [6.25, 6.26, 32.58], [7.64, 9.43, 31.75], [7.64, 3.09, 31.75], [0.7, 4.18, 30.95], [0.7, 8.34, 30.95], [0.7, 0.01, 30.78], [7.64, 2.13, 30.12], [7.64, 10.39, 30.12], [7.63, 6.26, 30.19], [6.25, 9.44, 29.17], [6.25, 3.08, 29.17], [7.64, 4.27, 28.7], [7.64, 8.25, 28.7], [6.25, 6.26, 27.57]], "largest_force_eV_per_A": 0.05}, "run_times": ["structure search with the learned potential PET-MAD and D3 (204 atoms): 227 s on 16 vCPUs (AMD EPYC).", "r²SCAN+rVV10 potentials and edges of a bulk crystal in our DFT code (2 atoms): 4 s on 16 vCPUs (AMD EPYC).", "HSE06 band edges of a bulk crystal in our DFT code (2 atoms): 5 s on 16 vCPUs (AMD EPYC).", "r²SCAN+rVV10 relaxation of a slab in our DFT code, 3 runs (84 to 204 atoms): 34 to 424 s each on 16 vCPUs (AMD EPYC, Intel Xeon).", "r²SCAN+rVV10 single point of a slab in our DFT code (204 atoms): 296 s on 60 vCPUs (AMD EPYC).", "r²SCAN+rVV10 single point of a slab in our DFT code, 2 runs (84 to 120 atoms): 92 to 97 s each on 16 vCPUs (Intel Xeon)."]}